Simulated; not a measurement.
{"formula": "CuOsF7", "space_group": "Imma", "property": "Bader charges", "method": {"name": "r²SCAN+U (U = 3 eV on Cu), with Bader's analysis of the density", "program": "our DFT code", "known_error": "In our tests on over 100 crystals, our DFT code's and VASP's mean charges of an element differed by 0.01 e in the median, and by about 0.3 e at most, in perchlorates, where our DFT code's match a calculation with all the electrons."}, "notes": ["Sites are numbered by element in the order of the structure's list, and are given only where an element's atoms differ by 0.05 e or more.", "A Bader charge is not an oxidation state: in a salt it's usually smaller, and in an alloy it also counts how the atoms share the space.", "Our own script averages the atoms' charges, and gives any maximum of the density on a bond between two like atoms of a non-metal or metalloid to those atoms.", "The values leave out spin–orbit coupling.", "The remaining notes are on the crystal's structure and ground state.", "With spin–orbit coupling a gap in r²SCAN+U is usually too narrow, so it needn't be nearer the real one than the gap without.", "The magnetic orders were compared without spin–orbit coupling, which is strong on Os, and can change which is lowest.", "r²SCAN+U can choose the wrong magnetic order, or give one to a crystal that really has none."], "caution": "The crystal's structure or ground state is in some doubt; see the notes after the results.", "structure": {"cell": {"a": 7.041, "b": 11.169, "c": 6.938}, "sites": [["Cu", "4c", 0.25, 0.25, 0.25], ["Os", "4a", 0, 0, 0], ["F", "4e", 0, 0.25, 0.3301], ["F", "8h", 0, 0.0291, 0.7354], ["F", "16j", 0.1893, 0.1195, 0.0366]], "relaxed_in": "r²SCAN+U (U = 3 eV on Cu)", "starting_structure": "a guess, made by putting other elements into another crystal's structure, and relaxing or resizing it with learned potentials"}, "values": {"mean_charges_e": {"Cu": 1.51, "Os": 2.76, "F": -0.61}, "charges_of_unlike_sites_e": {"F1": -0.7, "F2": -0.56, "F3": -0.61}, "mean_basin_volumes_Å3": {"Cu": 8.9, "Os": 10.5, "F": 14.8}}, "ground_state": {"method": "r²SCAN+U", "program": "our DFT code", "energy_above_hull_meV_per_atom": 4, "magnetic_order": "antiferromagnetic"}, "notes_on_the_results": {"notes": ["The basins leave out 10% of the cell, where the density is under 0.001 electrons per bohr³.", "The remaining notes are on the crystal's structure and ground state.", "In rougher runs, whose k-points may differ, another magnetic order lies only 1.4 meV per Cu or Os atom above the one that is given, and has a gap in r²SCAN+U that is about 0.3 eV narrower.", "In its magnetic order, a distortion strains the crystal by up to 0.5% and shifts atoms by up to 0.02 Å, which is averaged out in the structure that is given.", "The crystal has moments on Os, which has no U, and in our tests on such compounds the gap in r²SCAN+U was typically a third of HSE06's."]}, "run_times": {"this_property": ["Our DFT code, r²SCAN+U single point with Bader charges (18 atoms, 144 k-points, spin-polarised): 82 s on 16 vCPUs (Intel Xeon)."]}}